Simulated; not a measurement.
{"formula": "RbLuPo2", "space_group": "R-3m", "property": "band gap", "method": {"name": "HSE06, without phonons or spin–orbit coupling, but for the values that name the coupling", "program": "dft", "known_error": "We have no test against measurement on compounds of Po or At, and in our tests on 56 of Tl, Pb or Bi, HSE06 without spin–orbit coupling missed the measured gap by 0.5 eV on average, and was usually too wide."}, "notes": ["The change that spin–orbit coupling makes to the gap is from HSE06 made self-consistent with it.", "The gap with the coupling is the one to compare with measurement.", "In our tests on 16 gaps under 4 eV, HSE06 with the coupling was 0.2 eV narrower than measured on average, and it can be 1 eV narrower in an ionic crystal.", "Coordinates of k are in the reciprocal axes of the conventional cell.", "The remaining notes are on the crystal's structure and ground state.", "Nearly all the compounds of Po from which the hull is built are copies of like elements' compounds, so a missing competing phase is likelier than usual."], "structure": {"cell": {"a": 4.514, "c": 25.826}, "sites": [["Rb", "3a", 0, 0, 0], ["Lu", "3b", 0, 0, 0.5], ["Po", "6c", 0, 0, 0.2335]], "relaxed_in": "r²SCAN+rVV10", "starting_structure": "a guess, made by putting other elements into another crystal's structure, with its cell estimated from like compounds, by learned potentials and a fit to DFT's volumes"}, "values": {"band_gap_eV": 1.76, "gap_type": "indirect", "valence_top_at": "Γ", "conduction_bottom_at": "zone-boundary point k = (0, 0.5, 1)", "least_direct_gap_eV": 2.04, "least_direct_gap_at": "Γ", "band_gap_with_spin_orbit_eV": 0.86, "least_direct_gap_with_spin_orbit_eV": 1.13}, "ground_state": {"method": "r²SCAN+rVV10", "program": "dft", "energy_above_hull_meV_per_atom": 0, "band_gap_eV": 1.43, "band_gap_with_spin_orbit_eV": 0.61, "magnetic_order": "none"}, "run_times": {"this_property": ["HSE06 single point with band energies (4 atoms, 108 k-points, bands at 2 k-points): 20 s on 16 vCPUs (AMD EPYC).", "HSE06 single point (4 atoms, 32 k-points): 11 s on 16 vCPUs (Intel Xeon).", "HSE06+SOC single point (4 atoms, 32 k-points): 64 s on 16 vCPUs (Intel Xeon).", "Together these used 25 vCPU-minutes."]}}